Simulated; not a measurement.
{"title": "Diffusion of O through Ti, as an interstitial", "series": ["Light impurities in Ti, between the sites", "O in elemental metals, between the sites"], "method": "Plane-wave PAW DFT in VASP 6.6.1, in a neutral periodic cell of the ideal crystal, of fixed size, with no spin–orbit coupling. The supercells have no spin, though PBEsol tested the guest's main structures for a moment. The learned potentials PET-OMat-S 1.0 and PET-MAD-S 1.6 proposed structures and shaped the optimiser's steps, and give none of the values. r²SCAN relaxed them with quicker settings: a coarse 2×2×2 k-mesh, a smearing of 0.2 eV, a cutoff of 400 eV, and softer PAW datasets, some with fewer semicore shells. Those also gave the guest's force constants, by central differences with the host held still. Its final energies are single points at 500 eV, with the recommended or harder datasets, on a 5×5×4 mesh in the coarse mesh's density (Harris's energy), extrapolated from a smearing of 0.1 eV to none. For those each structure was given any symmetry that it had within 0.1 Å, and stretched to those datasets' lattice, which was relaxed at 800 eV. r²SCAN+rVV10, PBEsol and RPBE gave single points at those structures on the coarse mesh, stretched to each one's own lattice (for r²SCAN+rVV10 only to first order, by the pressure), and take r²SCAN's correction for the mesh and its force constants. Each relaxed its own gases and elements.", "search": "Between them the potentials found 6 forms and tried 72 paths. r²SCAN's runs on those that could matter numbered 8 for single points, 1 for relaxations and 2 for searches for saddles. Each new saddle that converged was followed down to its ends. Twenty random cases were searched again, harder and from another seed but with the same potentials. They gave no path that was over 0.02 eV (1%) lower. The guest may push out a host atom that stays near, but the crystal has no other defect. In a real film, grain boundaries are often much faster than the lattice.", "definitions": "A migration barrier is the highest saddle of the lowest path found on which the guest can travel without end in those directions, over its lowest form. Directions are on the conventional cell's three axes. The diffusivity is a lone interstitial's, from harmonic transition-state theory for each hop found, summed over the crystal's network of them. It counts only the guest's own vibrations, and leaves out the host's, tunnelling, recrossing, expansion, melting and changes of phase. The theory fails where a barrier is under a few kT, and an error of 0.1 eV is 0.75 decades at 400 °C. The activation energy and D₀ are those of the tangent to ln D against 1/kT. The permeability is the interstitials' steady flux times a film's thickness, with 1 bar of each named gas on one side and no guest on the other. It assumes a dilute solution, surfaces in equilibrium with the gases, and that no compound of the guest forms, so under a reactive gas it's only a coefficient, to be scaled down to the guest's real activity. A relaxation volume is the defect's swelling of the crystal at a fixed shape: the rise in the cell's pressure times its volume, over the bulk modulus for an even scaling of the perfect crystal. A free crystal's can differ much where the crystal is anisotropic or its atoms shift under pressure, and a small one even in sign. The strain energy is roughly what the even swelling would release, and hasn't been taken off.", "known_errors": "The main method was set against measurements of B, C, N or O in metals, few of which are the metals of chips: 17 activation energies were off by 11% on average (0.16 eV, at worst 0.59, and 8 too high), and their changes between hosts by 43%, with the right sign in 26 of the 27 large ones; 14 diffusivities were off by 1.3 decades on average (at worst 2.8, and 2 too high). That missed our marks for the diffusivities. Any other quantity here is unchecked. In tests, a still finer mesh moved barriers by up to 0.04 eV (3%) in eight cases, harder datasets at 600 eV by up to 0.01 eV (1%) in six, and a self-consistent density by as much in five. The fine mesh's own correction can be 0.2 eV (about 10%), so the path that the coarse one chose may not be quite the lowest. The cell's size wasn't tested. Relaxation volumes come from the coarse mesh, and were up to 12% off for five interstitials, and probably about 20% for copper's vacancy, though one doubtful test gave 50%. A hop that seemed to lie well under the highest had only one single point, which can miss its top.", "host": {"name": "Ti", "structure": "hexagonal close-packed", "space_group": "P6_3/mmc (194)", "r²SCAN lattice constants, Å": [2.939, 2.939, 4.644], "r²SCAN bulk modulus, under a uniform stretch with no relaxation, GPa": 117, "supercell": "96 sites, about 12 Å or more from their images"}, "values": {"migration barrier in all three dimensions, eV": {"static": {"r²SCAN": 2.25, "r²SCAN+rVV10": 2.3, "PBEsol": 2.2, "RPBE": 1.93}, "with zero-point energies": {"r²SCAN": 2.23, "r²SCAN+rVV10": 2.28, "PBEsol": 2.18, "RPBE": 1.91}}, "agreement": "r²SCAN, r²SCAN+rVV10, PBEsol and RPBE put the lowest static barrier from 1.93 to 2.30 eV, a spread of 16% of r²SCAN's value.", "diffusivity in the fastest direction": {"direction, in r²SCAN at 400 °C": "All lie within 0.2 decades.", "log₁₀ D, with D in m²/s": {"100 °C": {"r²SCAN": -36.4, "r²SCAN+rVV10": -37.1, "PBEsol": -35.8, "RPBE": -32.0}, "400 °C": {"r²SCAN": -22.9, "r²SCAN+rVV10": -23.3, "PBEsol": -22.5, "RPBE": -20.5}, "800 °C": {"r²SCAN": -16.6, "r²SCAN+rVV10": -16.9, "PBEsol": -16.4, "RPBE": -15.1}}, "activation energy at 400 °C, eV": {"r²SCAN": 2.25, "r²SCAN+rVV10": 2.3, "PBEsol": 2.2, "RPBE": 1.92}, "log₁₀ D₀ at 400 °C, with D₀ in m²/s": {"r²SCAN": -6.1, "r²SCAN+rVV10": -6.1, "PBEsol": -6.1, "RPBE": -6.1}}, "diffusivity in the slowest direction": {"direction, in r²SCAN at 400 °C": "All lie within 0.2 decades.", "log₁₀ D, with D in m²/s": {"100 °C": {"r²SCAN": -36.4, "r²SCAN+rVV10": -37.2, "PBEsol": -35.8, "RPBE": -32.1}, "400 °C": {"r²SCAN": -22.9, "r²SCAN+rVV10": -23.3, "PBEsol": -22.6, "RPBE": -20.5}, "800 °C": {"r²SCAN": -16.6, "r²SCAN+rVV10": -16.9, "PBEsol": -16.4, "RPBE": -15.1}}, "activation energy at 400 °C, eV": {"r²SCAN": 2.25, "r²SCAN+rVV10": 2.3, "PBEsol": 2.2, "RPBE": 1.92}, "log₁₀ D₀ at 400 °C, with D₀ in m²/s": {"r²SCAN": -6.1, "r²SCAN+rVV10": -6.1, "PBEsol": -6.1, "RPBE": -6.1}}, "log₁₀ of the permeability in the fastest direction, in atoms m⁻¹ s⁻¹": {"under O₂": {"100 °C": {"r²SCAN": 69.1, "r²SCAN+rVV10": 70.2, "PBEsol": 66.8, "RPBE": 60.4}, "400 °C": {"r²SCAN": 46.3, "r²SCAN+rVV10": 46.9, "PBEsol": 45.0, "RPBE": 41.5}, "800 °C": {"r²SCAN": 35.8, "r²SCAN+rVV10": 36.2, "PBEsol": 35.0, "RPBE": 32.8}}, "under H₂O and H₂": {"100 °C": {"r²SCAN": 40.8, "r²SCAN+rVV10": 41.9, "PBEsol": 36.5, "RPBE": 33.6}, "400 °C": {"r²SCAN": 31.8, "r²SCAN+rVV10": 32.4, "PBEsol": 29.4, "RPBE": 27.8}, "800 °C": {"r²SCAN": 27.8, "r²SCAN+rVV10": 28.1, "PBEsol": 26.2, "RPBE": 25.2}}}}, "the lowest form, in r²SCAN": {"form": "The guest lies 2.05 Å from the nearest site, which is one of Ti.", "guest's nearest atoms' distances, Å": {"Ti": [2.08, 2.08, 2.08, 2.08, 2.08, 2.08]}, "guest's Bader charge, e": -1.48, "guest's Bader volume, Å³": 9.5, "quanta of the guest's vibrations, meV": [57, 57, 58], "relaxation volume, Å³": 3.8, "strain energy of the fixed cell, eV": 0.0, "atoms around the guest (x y z from it, Å)": "Ti 0.00 1.70 -1.20; Ti -1.47 -0.85 -1.20; Ti 1.47 -0.85 -1.20; Ti -1.47 0.85 1.20; Ti 1.47 0.85 1.20; Ti 0.00 -1.70 1.20; Ti -2.95 1.71 -1.19; Ti 2.95 1.71 -1.19"}, "the highest saddle for travel in all three dimensions, in r²SCAN": {"on a hop in which": "the guest moves 2.05 Å", "form": "The guest lies 1.64 Å from the nearest site, which is one of Ti.", "guest's nearest atoms' distances, Å": {"Ti": [1.9, 1.9, 1.94, 2.44]}, "guest's Bader charge, e": -1.39, "guest's Bader volume, Å³": 11.0, "quanta of the guest's vibrations across the path, meV": [60, 75], "relaxation volume, Å³": 9.8, "strain energy of the fixed cell, eV": 0.02, "atoms around the guest (x y z from it, Å)": "Ti 0.70 1.59 0.75; Ti -1.03 -1.40 0.75; Ti 0.75 -0.43 -1.74; Ti 2.02 -1.17 0.71; Ti -2.30 1.33 0.74; Ti -0.88 2.25 -1.64; Ti -2.39 -0.36 -1.64; Ti 0.59 -0.34 3.15"}, "path": {"about": "These hops can be repeated without end, with any steps between forms that differ by under 0.35 Å, which are taken to have no barrier and aren't listed. Energies here are r²SCAN's with the quicker settings, which can be 0.1 eV or more off, over form A, which is the lowest. A form with no energy wasn't fully relaxed in DFT, and its shape may be a learned potential's.", "forms": {"A": {"energy, eV": 0.0, "form": "The guest lies 2.05 Å from the nearest site, which is one of Ti.", "guest's nearest atoms' distances, Å": {"Ti": [2.08, 2.08, 2.08, 2.08, 2.08, 2.08]}}, "B": {"energy, eV": null, "form": "The guest lies 1.69 Å from the nearest site, which is one of Ti.", "guest's nearest atoms' distances, Å": {"Ti": [1.91, 1.92, 1.92, 2.19, 2.2]}}}, "hops": [{"from": "A", "to": "B", "in which": "the guest moves 2.05 Å", "top, eV": 2.18}, {"from": "B", "to": "A", "in which": "the guest moves 2.05 Å", "top, eV": 2.18}]}, "run_times": ["a perfect crystal, relaxed in r²SCAN in VASP, 3 runs (2 atoms): 49 to 251 s each on 32 vCPUs (AMD EPYC, Intel Xeon).", "a perfect crystal, relaxed in PBEsol in VASP, 2 runs (2 atoms): 106 to 151 s each on 32 vCPUs (AMD EPYC).", "a perfect crystal, relaxed in RPBE in VASP, 2 runs (2 atoms): 98 to 138 s each on 32 vCPUs (AMD EPYC, Intel Xeon).", "a perfect crystal, relaxed in r²SCAN+rVV10 in VASP, 2 runs (2 atoms): 206 to 262 s each on 32 vCPUs (AMD EPYC).", "a reference gas, relaxed in r²SCAN in VASP, with its vibrations, 3 runs (2 to 3 atoms): 197 to 478 s each on 16 vCPUs (AMD EPYC).", "a reference gas, relaxed in PBEsol in VASP, with its vibrations, 3 runs (2 to 3 atoms): 195 to 297 s each on 16 vCPUs (AMD EPYC, Intel Xeon).", "a reference gas, relaxed in RPBE in VASP, with its vibrations, 3 runs (2 to 3 atoms): 90 to 297 s each on 16 vCPUs (AMD EPYC, Intel Xeon).", "a reference gas, relaxed in r²SCAN+rVV10 in VASP, with its vibrations, 3 runs (2 to 3 atoms): 550 to 1,077 s each on 16 vCPUs (AMD EPYC).", "single points in r²SCAN and r²SCAN+rVV10 in VASP, with Bader charges by critic2, and r²SCAN's levels on the fine mesh, 3 runs (96 to 97 atoms): 5,442 to 6,757 s each on 32 vCPUs (AMD EPYC).", "a PBEsol single point in VASP, on the coarse mesh, 3 runs (96 to 97 atoms): 1,067 to 1,515 s each on 16 vCPUs (AMD EPYC).", "a RPBE single point in VASP, on the coarse mesh, 3 runs (96 to 97 atoms): 960 to 1,872 s each on 16 vCPUs (AMD EPYC, Intel Xeon).", "a search for forms and paths with the learned potential PET-OMat-S 1.0, which only proposes structures (97 atoms): 486 s on 8 vCPUs (AMD EPYC).", "a search for forms and paths with the learned potential PET-MAD-S 1.6, which only proposes structures (97 atoms): 655 s on 8 vCPUs (AMD EPYC).", "the choice of the next runs, with any further paths from the learned potential PET-OMat-S 1.0, 5 runs: 1 to 2 s each on 4 vCPUs (AMD EPYC, Intel Xeon).", "a r²SCAN single point in VASP, to screen a proposed structure, 8 runs (97 atoms): 765 to 1,556 s each on 16 vCPUs (AMD EPYC, Intel Xeon).", "a r²SCAN relaxation in VASP, with the guest's force constants (97 atoms): 3,322 s on 32 vCPUs (AMD EPYC).", "a r²SCAN search for a saddle in VASP, with the guest's force constants and a descent to its ends, 2 runs (97 atoms): 2,388 to 5,403 s each on 32 vCPUs (AMD EPYC, Intel Xeon).", "PBEsol single points in VASP, with and without spin, 2 runs (97 atoms): 2,672 to 2,767 s each on 16 vCPUs (AMD EPYC)."]}